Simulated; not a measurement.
{"material": "Fm-3m Be₂C(111) on F-43m InP(111)B", "family": "junctions of semiconductors and insulators", "design": {"substrate": "InP", "film": "Be2C", "fit": 1}, "method": "One abrupt interface between two stoichiometric slabs in vacuum, at 0 K, with the film strained to the substrate. Each crystal was relaxed beforehand in r²SCAN+rVV10 in VASP. The learned potential PET-MAD ranked its faces and endings, and with D3 chose the arrangement, and but for a ferromagnet set the film's thinning and inner displacements and each slab's far face, which DFT holds as they are. r²SCAN+rVV10 in our DFT code (PAW, 480 eV, dipole correction) relaxed up to 6 Å on each side of the interface, and the same atoms of each slab alone, for up to three pairs of endings. The values are those of the pair with the highest work of separation less what its two cuts cost in the potential. Band edges are those of the unstrained bulk crystals in HSE06, plus any spin–orbit shift from r²SCAN in VASP, lined up by the atoms' potentials in each slab's middle, and followed to the interface along any field there.", "check_against_measurements": {"summary": "The valence offsets were compared with published measurements on 103 pairs, whatever face was measured, and the conduction offsets on 40, many of them derived from measured gaps. They were 0.91 and 0.93 eV off (root mean square). Half of the valence offsets were within 0.38 eV, but 19 missed by over 1 eV, and the worst by 3.9 eV. Sorted afterwards, those with a face that is said to be made neutral by a partly filled plane, or with a warning of a field, did no better than predicting no change, and those with a gap of over 6 eV were about 1.2 eV off. The work and the dipole are unchecked. About a fifth of the library was added after this comparison: most of its magnets, ordered alloys and semimetals, every crystal of over 24 atoms, and those with Pr, Nd or a noble gas.", "properties": {"valence offset": {"bar": "missed, with a mean error in a change of 0.92 eV, against a bar of 0.35 and 1.76 for predicting no change", "least_change_taken_as_resolved": "0.95 eV"}, "conduction offset": {"bar": "missed, with a mean error in a change of 0.70 eV, against a bar of 0.35 and 1.42 for predicting no change", "least_change_taken_as_resolved": "0.95 eV"}}}, "known_limit": "Our DFT code often warns that a k-mesh, which is shifted off Γ, lacks the crystal's symmetry. For 107 bulk crystals with that warning, the HSE06 gaps were within 0.1 eV of VASP's. Its effect on the slabs is untested.", "warnings": ["Nothing tests whether the two crystals would react, or whether this interface could be grown. Other faces, endings or oxygen contents can give very different values."], "caution": "Some of these results are doubtful; see the notes after them.", "substrate": {"formula": "InP", "space_group": "F-43m", "lattice_lengths_A": [5.886, 5.886, 5.886], "face": "(111)B", "cells_in_the_ending": 4, "outer_planes_before_relaxing": "P₃, In₄ at 0.8 Å", "hse06_gap_eV": 1.38, "spin_orbit_coupling_included": true, "bare_ionisation_energy_eV": 6.36, "bare_electron_affinity_eV": 4.98}, "film": {"formula": "Be2C", "space_group": "Fm-3m", "lattice_lengths_A": [4.325, 4.325, 4.325], "face": "(111)", "cells_in_the_ending": 1, "outer_planes_before_relaxing": "Be, C at 0.6 Å, Be at 1.2 Å, Be at 2.5 Å", "hse06_gap_eV": 1.91, "spin_orbit_coupling_included": false, "bare_ionisation_energy_eV": 4.19, "bare_electron_affinity_eV": 2.28}, "fit": "7 cells of Be₂C(111) on 4 of InP(111)B, with [3-1-2] along [10-1], in 60.0 Å² and 224 atoms; the film is strained by +2.9% and +2.9% in the plane and −0.7% along its normal", "values": {"valence_offset_eV": 0.45, "conduction_offset_eV": 0.98, "work_of_separation_J_per_m2": 0.84, "shortest_distance_across_A": 1.92, "interface_dipole_eV": -1.72, "alignment": "staggered (type II), with the lower conduction edge in InP and the higher valence edge in Be₂C"}, "standard_errors": {}, "definitions": {"valence_offset_eV": "The film's valence edge less the substrate's.", "conduction_offset_eV": "The film's conduction edge less the substrate's.", "work_of_separation_J_per_m2": "The energy to part the interface into two relaxed slabs, with the film still strained.", "shortest_distance_across_A": "The shortest distance between an atom of the substrate and one of the film.", "interface_dipole_eV": "How far joining raises the film's levels against the substrate's, from where a common vacuum level puts them."}, "search": ["the learned potential PET-MAD, with D3's dispersion, relaxed 32 placings, and has a work of separation of 0.85 J/m² for this one", "InP(111)B is made neutral by a partly filled outer plane, and ends, before relaxing and in 4 cells of its face, in P₃, In₄ at 0.8 Å", "Be₂C ends, before relaxing and in one cell of its face, in Be, C at 0.6 Å, Be at 1.2 Å, Be at 2.5 Å"], "other_endings": [], "bonding": "shortest distance across 1.92 Å (C–P, the film's atom first); contacts within 1.17 times their covalent radii and 0.7 Å of both atoms' shortest: C–P 1.7 per nm² at 1.92 Å, Be–P 5.0 per nm² at 2.15–2.32 Å", "structure": {"cell_A": [[8.324, 0.0, 0.0], [-4.162, 7.209, 0.0], [0.0, 0.0, 57.6]], "symbols": "P In In In In P P P P In In In In P P P P In In In In P P P P In In In In P P P P In In In In P P P P In In In In P P P P In In In In P P P Be C Be Be C Be Be C Be Be C Be Be C Be Be C Be Be C Be Be C Be Be C Be Be C Be Be C Be Be C Be Be C Be Be C Be Be C Be Be C Be Be C Be Be C Be Be C Be Be C Be Be C Be Be C Be Be C Be Be C Be Be C Be Be C Be Be C Be Be C Be Be C Be Be C Be Be C Be Be C Be Be C Be Be C Be Be C Be Be C Be Be C Be Be C Be Be C Be Be C Be Be C Be Be C Be Be C Be Be C Be Be C Be Be C Be Be C Be Be C Be Be C Be Be C Be Be C Be Be C Be Be C Be Be C Be Be C Be Be C Be", "substrate_atoms": 56, "positions_from_the_learned_potential_A": [[-2.08, 6.01, 7.09], [-3.95, 7.1, 8.66], [-2.08, 3.84, 8.66], [-0.2, 7.09, 8.66], [2.09, 3.61, 9.55], [-0.01, 4.82, 9.84], [2.09, 1.19, 9.84], [4.19, 4.82, 9.84], [6.25, 1.2, 9.25], [2.08, 1.2, 12.36], [0.0, 4.81, 12.36], [6.24, 1.2, 12.03], [4.16, 4.81, 12.36], [2.08, 6.01, 13.12], [4.16, 2.4, 13.12], [-2.08, 6.01, 13.12], [0.0, 2.4, 13.12], [4.16, 2.4, 15.67], [2.08, 6.01, 15.67], [-0.0, 2.4, 15.67], [-2.08, 6.01, 15.67], [0.0, 0.0, 16.52], [-2.08, 3.6, 16.52], [4.16, 0.0, 16.52], [2.08, 3.6, 16.52], [-2.08, 3.6, 19.07], [-0.0, 0.0, 19.07], [2.08, 3.6, 19.07], [4.16, 0.0, 19.07], [2.08, 1.2, 19.92], [-0.0, 4.81, 19.92], [6.24, 1.2, 19.92], [4.16, 4.81, 19.92], [0.0, 4.81, 22.47], [2.08, 1.2, 22.47], [4.16, 4.81, 22.47], [6.24, 1.2, 22.47], [4.16, 2.4, 23.32], [2.08, 6.01, 23.32], [-0.0, 2.4, 23.32], [-2.08, 6.01, 23.32], [2.1, 5.9, 25.84], [4.14, 2.43, 25.88], [-2.16, 5.97, 25.84], [-0.02, 2.38, 25.89], [6.22, 3.63, 26.78], [4.1, 7.14, 26.75], [2.06, 3.57, 26.84], [-0.01, 7.14, 26.46], [4.1, 7.2, 29.32], [-1.72, 3.73, 29.35], [4.15, 0.16, 28.91], [1.52, 3.68, 29.44], [2.11, 1.12, 29.93], [4.26, 4.8, 30.66], [6.13, 1.27, 29.93], [5.52, 1.48, 50.51], [7.31, 1.14, 50.06], [3.74, 1.83, 49.44], [7.31, 1.14, 48.2], [-1.61, 2.85, 47.56], [5.53, 1.48, 46.95], [-1.61, 2.86, 45.73], [5.53, 1.48, 45.1], [7.31, 1.14, 44.47], [5.53, 1.48, 43.25], [7.31, 1.14, 42.62], [-1.61, 2.86, 41.99], [7.31, 1.14, 40.77], [-1.61, 2.86, 40.14], [5.53, 1.48, 39.51], [-1.61, 2.86, 38.29], [5.53, 1.48, 37.66], [7.31, 1.14, 37.03], [5.53, 1.48, 35.81], [7.3, 1.14, 35.22], [-1.6, 2.88, 34.58], [7.27, 1.16, 33.37], [-1.58, 2.88, 32.74], [5.62, 1.42, 32.0], [2.55, 0.45, 50.51], [4.34, 0.11, 50.06], [0.77, 0.8, 49.44], [4.34, 0.11, 48.2], [3.74, 1.83, 47.56], [2.56, 0.45, 46.95], [3.75, 1.83, 45.73], [2.56, 0.45, 45.1], [4.34, 0.11, 44.47], [2.56, 0.45, 43.25], [4.34, 0.11, 42.62], [3.75, 1.83, 41.99], [4.34, 0.11, 40.77], [3.75, 1.83, 40.14], [2.56, 0.45, 39.51], [3.75, 1.83, 38.29], [2.56, 0.45, 37.66], [4.34, 0.11, 37.03], [2.56, 0.46, 35.8], [4.34, 0.11, 35.2], [3.76, 1.84, 34.55], [4.32, 0.16, 33.25], [3.75, 1.85, 32.73], [2.53, 0.6, 31.97], [0.77, 5.6, 50.51], [2.55, 5.26, 50.06], [-1.01, 5.94, 49.44], [2.55, 5.26, 48.2], [1.96, 6.97, 47.56], [0.77, 5.6, 46.95], [1.96, 6.97, 45.73], [0.77, 5.6, 45.1], [2.56, 5.26, 44.47], [0.77, 5.6, 43.25], [2.56, 5.26, 42.62], [1.96, 6.97, 41.99], [2.56, 5.26, 40.77], [1.96, 6.98, 40.14], [0.77, 5.6, 39.51], [1.96, 6.97, 38.29], [0.77, 5.6, 37.66], [2.56, 5.26, 37.03], [0.76, 5.6, 35.81], [2.58, 5.25, 35.19], [1.94, 6.96, 34.57], [2.51, 5.25, 33.31], [1.96, 6.94, 32.76], [0.75, 5.61, 32.2], [3.74, 6.63, 50.51], [-2.8, 6.29, 50.06], [1.96, 6.97, 49.44], [-2.8, 6.29, 48.2], [0.77, 0.8, 47.56], [3.74, 6.63, 46.95], [0.77, 0.8, 45.73], [3.75, 6.63, 45.1], [-2.79, 6.29, 44.47], [3.75, 6.63, 43.25], [-2.79, 6.29, 42.62], [0.77, 0.8, 41.99], [-2.79, 6.29, 40.77], [0.77, 0.8, 40.14], [3.75, 6.63, 39.51], [0.77, 0.8, 38.29], [3.75, 6.63, 37.66], [-2.79, 6.29, 37.03], [3.74, 6.63, 35.81], [-2.8, 6.28, 35.17], [0.74, 0.79, 34.59], [-2.72, 6.38, 33.26], [0.72, 0.82, 32.77], [3.7, 6.71, 32.22], [-2.2, 4.57, 50.51], [-0.42, 4.23, 50.06], [4.34, 4.91, 49.44], [-0.42, 4.23, 48.2], [-1.01, 5.94, 47.56], [-2.2, 4.57, 46.95], [-1.01, 5.94, 45.73], [-2.2, 4.57, 45.1], [-0.42, 4.23, 44.47], [-2.2, 4.57, 43.25], [-0.42, 4.23, 42.62], [-1.01, 5.94, 41.99], [-0.42, 4.23, 40.77], [-1.01, 5.95, 40.14], [-2.2, 4.57, 39.51], [-1.01, 5.94, 38.29], [-2.2, 4.57, 37.66], [-0.42, 4.23, 37.03], [-2.19, 4.58, 35.81], [-0.41, 4.24, 35.21], [-1.0, 5.96, 34.54], [-0.4, 4.23, 33.34], [-1.0, 5.95, 32.69], [-2.1, 4.58, 32.13], [0.17, 2.51, 50.51], [1.96, 2.17, 50.06], [-1.61, 2.86, 49.44], [1.96, 2.17, 48.2], [1.37, 3.88, 47.56], [0.18, 2.51, 46.95], [1.37, 3.88, 45.73], [0.18, 2.51, 45.1], [1.96, 2.17, 44.47], [0.18, 2.51, 43.25], [1.96, 2.17, 42.62], [1.37, 3.89, 41.99], [1.96, 2.17, 40.77], [1.37, 3.89, 40.14], [0.18, 2.51, 39.51], [1.37, 3.88, 38.29], [0.18, 2.51, 37.66], [1.96, 2.17, 37.03], [0.18, 2.51, 35.82], [1.96, 2.17, 35.21], [1.38, 3.87, 34.58], [1.96, 2.14, 33.35], [1.37, 3.88, 32.71], [0.17, 2.5, 32.26], [3.15, 3.54, 50.51], [4.93, 3.2, 50.06], [1.37, 3.88, 49.44], [4.93, 3.2, 48.2], [4.34, 4.91, 47.56], [3.15, 3.54, 46.95], [4.34, 4.91, 45.73], [3.15, 3.54, 45.1], [4.93, 3.2, 44.47], [3.15, 3.54, 43.25], [4.93, 3.2, 42.62], [4.34, 4.92, 41.99], [4.93, 3.2, 40.77], [4.34, 4.92, 40.14], [3.15, 3.54, 39.51], [4.34, 4.91, 38.29], [3.15, 3.54, 37.66], [4.93, 3.2, 37.03], [3.16, 3.54, 35.81], [4.94, 3.22, 35.18], [4.36, 4.91, 34.58], [4.97, 3.12, 33.27], [4.36, 4.95, 32.59], [3.09, 3.45, 32.1]], "relaxed_positions_A": [[-2.08, 6.01, 7.09], [-3.95, 7.1, 8.66], [-2.08, 3.84, 8.66], [-0.2, 7.09, 8.66], [2.09, 3.61, 9.55], [-0.01, 4.82, 9.84], [2.09, 1.19, 9.84], [4.19, 4.82, 9.84], [6.25, 1.2, 9.25], [2.08, 1.2, 12.36], [0.0, 4.81, 12.36], [6.24, 1.2, 12.03], [4.16, 4.81, 12.36], [2.08, 6.01, 13.12], [4.16, 2.4, 13.12], [-2.08, 6.01, 13.12], [0.0, 2.4, 13.12], [4.16, 2.4, 15.67], [2.08, 6.01, 15.67], [0.0, 2.4, 15.67], [-2.08, 6.01, 15.67], [0.0, 0.0, 16.52], [-2.08, 3.6, 16.52], [4.16, 0.0, 16.52], [2.08, 3.6, 16.52], [-2.08, 3.6, 19.07], [0.0, 0.0, 19.07], [2.08, 3.6, 19.07], [4.16, 0.0, 19.07], [2.08, 1.2, 19.92], [0.0, 4.81, 19.92], [6.24, 1.2, 19.92], [4.16, 4.81, 19.92], [0.0, 4.81, 22.47], [2.08, 1.2, 22.47], [4.16, 4.81, 22.47], [6.24, 1.2, 22.47], [4.16, 2.4, 23.32], [2.08, 6.01, 23.32], [0.0, 2.4, 23.32], [-2.08, 6.01, 23.32], [2.11, 5.92, 25.85], [4.13, 2.5, 25.87], [-2.17, 6.0, 25.84], [-0.02, 2.44, 25.91], [6.22, 3.66, 26.81], [4.11, 7.19, 26.74], [2.06, 3.61, 26.89], [-0.01, 7.19, 26.4], [4.09, 7.1, 29.3], [-1.71, 3.68, 29.41], [4.14, 0.53, 28.77], [1.43, 3.55, 29.52], [2.07, 1.05, 29.97], [4.27, 4.76, 30.63], [6.17, 1.23, 29.96], [5.53, 1.48, 50.56], [7.32, 1.14, 50.11], [3.75, 1.82, 49.48], [7.32, 1.14, 48.24], [-1.6, 2.85, 47.61], [5.54, 1.48, 46.99], [-1.6, 2.85, 45.77], [5.54, 1.48, 45.15], [7.32, 1.14, 44.52], [5.54, 1.48, 43.29], [7.32, 1.14, 42.67], [-1.6, 2.85, 42.04], [7.32, 1.14, 40.81], [-1.6, 2.85, 40.19], [5.54, 1.48, 39.56], [-1.6, 2.85, 38.33], [5.54, 1.48, 37.71], [7.32, 1.14, 37.08], [5.54, 1.47, 35.85], [7.3, 1.14, 35.25], [-1.59, 2.88, 34.62], [7.27, 1.15, 33.39], [-1.57, 2.88, 32.77], [5.59, 1.42, 32.03], [2.56, 0.45, 50.56], [4.35, 0.11, 50.11], [0.78, 0.79, 49.48], [4.35, 0.11, 48.24], [3.75, 1.82, 47.61], [2.56, 0.45, 46.99], [3.75, 1.82, 45.77], [2.56, 0.45, 45.15], [4.35, 0.11, 44.52], [2.56, 0.45, 43.29], [4.35, 0.11, 42.67], [3.75, 1.82, 42.04], [4.35, 0.11, 40.81], [3.75, 1.82, 40.19], [2.56, 0.45, 39.56], [3.75, 1.82, 38.33], [2.56, 0.45, 37.71], [4.35, 0.11, 37.08], [2.57, 0.46, 35.84], [4.34, 0.11, 35.23], [3.76, 1.83, 34.59], [4.33, 0.15, 33.3], [3.76, 1.84, 32.75], [2.56, 0.56, 32.0], [0.78, 5.6, 50.56], [2.56, 5.26, 50.11], [-1.01, 5.94, 49.48], [2.56, 5.26, 48.24], [1.97, 6.97, 47.61], [0.78, 5.6, 46.99], [1.97, 6.97, 45.77], [0.78, 5.6, 45.15], [2.56, 5.26, 44.52], [0.78, 5.6, 43.29], [2.56, 5.26, 42.67], [1.97, 6.97, 42.04], [2.56, 5.26, 40.81], [1.97, 6.97, 40.19], [0.78, 5.6, 39.56], [1.97, 6.97, 38.33], [0.78, 5.6, 37.71], [2.56, 5.26, 37.08], [0.76, 5.6, 35.85], [2.59, 5.24, 35.21], [1.95, 6.96, 34.61], [2.52, 5.25, 33.33], [1.97, 6.93, 32.79], [0.76, 5.62, 32.26], [3.75, 6.63, 50.56], [-2.79, 6.29, 50.11], [1.97, 6.97, 49.48], [-2.79, 6.29, 48.24], [0.78, 0.79, 47.61], [3.75, 6.63, 46.99], [0.78, 0.79, 45.77], [3.75, 6.63, 45.15], [-2.79, 6.29, 44.52], [3.75, 6.63, 43.29], [-2.79, 6.29, 42.67], [0.78, 0.79, 42.04], [-2.79, 6.29, 40.81], [0.78, 0.79, 40.19], [3.75, 6.63, 39.56], [0.78, 0.79, 38.33], [3.75, 6.63, 37.71], [-2.79, 6.29, 37.08], [3.74, 6.63, 35.85], [-2.8, 6.27, 35.2], [0.74, 0.79, 34.62], [-2.72, 6.38, 33.29], [0.72, 0.81, 32.79], [3.71, 6.71, 32.27], [-2.2, 4.57, 50.56], [-0.41, 4.23, 50.11], [4.34, 4.91, 49.48], [-0.41, 4.23, 48.24], [-1.01, 5.94, 47.61], [-2.19, 4.57, 46.99], [-1.0, 5.94, 45.77], [-2.19, 4.57, 45.15], [-0.41, 4.23, 44.52], [-2.19, 4.57, 43.29], [-0.41, 4.23, 42.67], [-1.0, 5.94, 42.04], [-0.41, 4.23, 40.81], [-1.0, 5.94, 40.19], [-2.19, 4.57, 39.56], [-1.0, 5.94, 38.33], [-2.19, 4.57, 37.71], [-0.41, 4.23, 37.08], [-2.18, 4.58, 35.85], [-0.4, 4.23, 35.24], [-0.99, 5.96, 34.58], [-0.39, 4.23, 33.37], [-0.99, 5.95, 32.71], [-2.09, 4.57, 32.21], [0.18, 2.51, 50.56], [1.97, 2.17, 50.11], [-1.6, 2.85, 49.48], [1.97, 2.17, 48.24], [1.37, 3.88, 47.61], [0.18, 2.51, 46.99], [1.37, 3.88, 45.77], [0.19, 2.51, 45.15], [1.97, 2.17, 44.52], [0.18, 2.51, 43.29], [1.97, 2.17, 42.67], [1.37, 3.88, 42.04], [1.97, 2.17, 40.81], [1.37, 3.88, 40.19], [0.19, 2.51, 39.56], [1.37, 3.88, 38.33], [0.19, 2.51, 37.71], [1.97, 2.17, 37.08], [0.18, 2.51, 35.86], [1.96, 2.16, 35.24], [1.38, 3.86, 34.62], [1.97, 2.12, 33.37], [1.37, 3.87, 32.72], [0.16, 2.49, 32.31], [3.15, 3.54, 50.56], [4.94, 3.2, 50.11], [1.37, 3.88, 49.48], [4.94, 3.2, 48.24], [4.35, 4.91, 47.61], [3.16, 3.54, 46.99], [4.35, 4.91, 45.77], [3.16, 3.54, 45.15], [4.94, 3.2, 44.52], [3.16, 3.54, 43.29], [4.94, 3.2, 42.67], [4.35, 4.91, 42.04], [4.94, 3.2, 40.81], [4.35, 4.91, 40.19], [3.16, 3.54, 39.56], [4.35, 4.91, 38.33], [3.16, 3.54, 37.71], [4.94, 3.2, 37.08], [3.16, 3.53, 35.85], [4.94, 3.22, 35.21], [4.36, 4.91, 34.66], [4.98, 3.1, 33.31], [4.36, 4.93, 32.55], [3.13, 3.44, 32.17]], "largest_force_eV_per_A": 0.065}, "notes_on_the_results": {"warnings": ["Alone, the slab of InP has states deep in its gap, as a face that isn't fully reconstructed does. Its bare levels, the dipole and the work may therefore be far from a real surface's."]}, "run_times": ["structure search with the learned potential PET-MAD and D3 (224 atoms): 477 s on 16 vCPUs (AMD EPYC).", "r²SCAN+rVV10 potentials and edges of a bulk crystal in our DFT code, 2 runs (2 to 3 atoms): 4 to 13 s each on 16 vCPUs (AMD EPYC, Intel Xeon).", "HSE06 band edges of a bulk crystal in our DFT code, 2 runs (2 to 3 atoms): 5 to 19 s each on 16 vCPUs (AMD EPYC, Intel Xeon).", "r²SCAN+rVV10 relaxation of a slab in our DFT code, 3 runs (56 to 224 atoms): 41 to 209 s each on 16 vCPUs (AMD EPYC).", "r²SCAN+rVV10 single point of a slab in our DFT code, 3 runs (56 to 224 atoms): 45 to 253 s each on 16 vCPUs (AMD EPYC, Intel Xeon)."]}